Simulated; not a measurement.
{"material": "P4/nmm BiOF(001) on Fm-3m Cs₂PtCl₆(100)", "family": "junctions of semiconductors and insulators", "design": {"substrate": "Cs2PtCl6", "film": "BiOF", "fit": 1}, "method": "One abrupt interface between two stoichiometric slabs in vacuum, at 0 K, with the film strained to the substrate. Indices are on the axes of each space group's standard setting. Each crystal was relaxed beforehand in r²SCAN+rVV10 in VASP. The learned potential PET-MAD ranked its faces and endings, and with D3 chose the arrangement, and but for magnetic metals and some other magnets set the film's thinning and inner displacements and each slab's far face, which DFT holds as they are. r²SCAN+rVV10 in our DFT code (PAW, 480 eV, dipole correction) relaxed up to 6 Å on each side of the interface, and the same atoms of each slab alone, for up to three pairs of endings. The values are those of the pair with the highest work of separation less the cost of its two cuts, which is the potential's less what the bare slabs gain in DFT. Band edges are those of the unstrained bulk crystals in HSE06, plus any spin–orbit shift, lined up by the atoms' potentials in each slab's middle, and followed to the interface along any field there. The spin–orbit shifts of BiOF are HSE06's own, on that build. They're how far the whole zone's edges move, against the mean potential, when the coupling is turned on. The spin–orbit shifts of Cs₂PtCl₆ are from r²SCAN in VASP.", "check_against_measurements": {"summary": "The valence offsets were compared with published measurements on 103 pairs, whatever face was measured, and the conduction offsets on 40, many of them derived from measured gaps. They were 0.91 and 0.93 eV off (root mean square). Half of the valence offsets were within 0.38 eV, but 19 missed by over 1 eV, and the worst by 3.9 eV. Sorted afterwards, those with a face that is said to be made neutral by a partly filled plane, or with a warning of a field, did no better than predicting no change, and those with a gap of over 6 eV were about 1.2 eV off. The work and the dipole are unchecked. About a fifth of the library was added after this comparison: most of its magnets, ordered alloys and semimetals, every crystal of over 24 atoms, and those with Pr, Nd or a noble gas.", "properties": {"valence offset": {"bar": "missed, with a mean error in a change of 0.92 eV, against a bar of 0.35 and 1.76 for predicting no change", "least_change_taken_as_resolved": "0.95 eV"}, "conduction offset": {"bar": "missed, with a mean error in a change of 0.70 eV, against a bar of 0.35 and 1.42 for predicting no change", "least_change_taken_as_resolved": "0.95 eV"}}}, "known_limit": "Our DFT code often warns that a k-mesh, which is shifted off Γ, lacks the crystal's symmetry. For 107 bulk crystals with that warning, the HSE06 gaps were within 0.1 eV of VASP's. Its effect on the slabs is untested.", "warnings": ["Nothing tests how far the two crystals would react in time, or whether this interface could be grown. Other faces, endings or oxygen contents can give very different values."], "caution": "Some of these results are doubtful; see the notes after them.", "substrate": {"formula": "Cs2PtCl6", "space_group": "Fm-3m", "lattice_lengths_A": [10.153, 10.153, 10.153], "face": "(100)", "cells_in_the_ending": 1, "outer_planes_before_relaxing": "CsCl, PtCl₄ at 2.5 Å (the cut goes through a plane of Cs₂Cl₂, and leaves it partly filled, with CsCl)", "on_the_relaxed_bare_face": "each element's outermost atom lies at a depth of 0.0 Å for Cl, 0.1 Å for Cs and 2.3 Å for Pt", "hse06_gap_eV": 3.15, "r2scan_rvv10_gap_without_spin_orbit_coupling_eV": 2.18, "spin_orbit_coupling_included": true, "bare_ionisation_energy_eV": 6.25, "bare_electron_affinity_eV": 3.09}, "film": {"formula": "BiOF", "space_group": "P4/nmm", "lattice_lengths_A": [3.729, 3.729, 6.179], "face": "(001)", "cells_in_the_ending": 1, "outer_planes_before_relaxing": "F, Bi at 0.8 Å, O₂ at 2.1 Å", "on_the_relaxed_bare_face": "each element's outermost atom lies at a depth of 0.0 Å for F, 0.8 Å for Bi and 2.1 Å for O", "note": "The lattice lengths are the unstrained crystal's, and the bare levels the strained film's.", "hse06_gap_eV": 4.09, "r2scan_rvv10_gap_without_spin_orbit_coupling_eV": 3.78, "spin_orbit_coupling_included": true, "bare_ionisation_energy_eV": 7.52, "bare_electron_affinity_eV": 3.44}, "fit": "4 cells of BiOF(001) on 1 of Cs₂PtCl₆(100), with [010] along [011], in 51.5 Å² and 108 atoms; the film is strained by −3.7% and −3.7% in the plane and +4.2% along its normal", "values": {"valence_offset_eV": -1.17, "conduction_offset_eV": -0.24, "work_of_separation_J_per_m2": 0.18, "shortest_distance_across_A": 3.16, "interface_dipole_eV": 0.11, "alignment": "staggered (type II), with the lower conduction edge in BiOF and the higher valence edge in Cs₂PtCl₆"}, "standard_errors": {}, "definitions": {"valence_offset_eV": "The film's valence edge less the substrate's.", "conduction_offset_eV": "The film's conduction edge less the substrate's.", "work_of_separation_J_per_m2": "The energy to part the interface into two relaxed slabs, with the film still strained.", "shortest_distance_across_A": "The shortest distance between an atom of the substrate and one of the film.", "interface_dipole_eV": "How far joining raises the film's levels against the substrate's, from where a common vacuum level puts them."}, "search": ["the learned potential PET-MAD, with D3's dispersion, relaxed 32 placings, and has a work of separation of 0.17 J/m² for this one", "Cs₂PtCl₆ ends, before relaxing and in one cell of its face, in CsCl, PtCl₄ at 2.5 Å (the cut goes through a plane of Cs₂Cl₂, and leaves it partly filled, with CsCl)", "BiOF ends, before relaxing and in one cell of its face, in F, Bi at 0.8 Å, O₂ at 2.1 Å"], "other_endings": [], "bonding": "shortest distance across 3.16 Å (F–Cs, the film's atom first); contacts within 1.17 times their covalent radii and 0.7 Å of both atoms' shortest: F–Cs 3.9 per nm² at 3.16–3.20 Å", "structure": {"cell_A": [[7.179, 0.0, 0.0], [0.0, 7.179, 0.0], [0.0, 0.0, 53.76]], "symbols": "Cs Cl Pt Cl Cl Cl Cl Cl Cs Cs Cl Pt Cl Cl Cl Cl Cl Cs Cs Cl Pt Cl Cl Cl Cl Cl Cs Cs Cl Pt Cl Cl Cl Cl Cl Cs F Bi O O Bi F F Bi O O Bi F F Bi O O Bi F F Bi O O Bi F F Bi O O Bi F F Bi O O Bi F F Bi O O Bi F F Bi O O Bi F F Bi O O Bi F F Bi O O Bi F F Bi O O Bi F F Bi O O Bi F", "substrate_atoms": 36, "positions_from_the_learned_potential_A": [[3.58, 7.18, 7.1], [3.59, 3.58, 6.99], [3.59, 3.59, 9.34], [1.93, 5.23, 9.35], [5.25, 1.94, 9.35], [1.93, 1.93, 9.36], [5.25, 5.24, 9.35], [3.59, 3.59, 11.68], [0.0, 3.59, 11.9], [3.59, 7.17, 11.96], [7.18, 7.18, 12.15], [0.0, 0.0, 14.49], [5.53, 1.65, 14.49], [1.65, 5.53, 14.49], [5.53, 5.53, 14.49], [1.65, 1.65, 14.49], [0.0, 0.0, 16.83], [3.59, -0.0, 17.03], [-0.0, 3.59, 17.03], [3.59, 3.59, 17.23], [3.59, 3.59, 19.57], [1.94, 5.24, 19.57], [5.24, 1.94, 19.57], [1.94, 1.94, 19.57], [5.24, 5.24, 19.57], [3.59, 3.59, 21.91], [7.18, 3.58, 22.11], [3.58, 7.17, 22.17], [7.17, 7.16, 22.4], [7.17, 7.16, 24.72], [5.49, 1.61, 24.71], [1.66, 5.52, 24.71], [5.49, 5.52, 24.7], [1.66, 1.62, 24.71], [7.16, 7.15, 27.09], [7.15, 3.56, 26.85], [5.24, 3.51, 46.77], [7.01, 5.3, 45.95], [5.23, 5.3, 44.6], [7.02, 3.51, 44.6], [5.23, 3.51, 43.26], [7.03, 5.3, 42.38], [5.24, 3.51, 40.38], [7.04, 5.31, 39.52], [5.24, 5.31, 38.17], [7.04, 3.51, 38.17], [5.24, 3.51, 36.82], [7.04, 5.31, 35.95], [5.22, 3.51, 33.95], [7.03, 5.34, 33.07], [5.23, 5.32, 31.73], [7.03, 3.52, 31.76], [5.24, 3.52, 30.41], [7.02, 5.12, 29.57], [1.65, 3.51, 46.77], [3.42, 5.3, 45.95], [1.64, 5.3, 44.6], [3.43, 3.51, 44.6], [1.64, 3.51, 43.26], [3.44, 5.3, 42.38], [1.65, 3.51, 40.38], [3.45, 5.31, 39.52], [1.65, 5.31, 38.17], [3.45, 3.51, 38.17], [1.65, 3.51, 36.82], [3.45, 5.31, 35.95], [1.66, 3.52, 33.94], [3.44, 5.32, 33.08], [1.64, 5.32, 31.73], [3.44, 3.52, 31.77], [1.63, 3.52, 30.42], [3.44, 5.45, 29.56], [5.24, 7.1, 46.77], [7.01, 1.71, 45.95], [5.23, 1.71, 44.6], [7.02, 7.1, 44.6], [5.23, 7.1, 43.26], [7.03, 1.71, 42.38], [5.24, 7.1, 40.38], [7.04, 1.72, 39.52], [5.24, 1.72, 38.17], [7.04, 7.1, 38.17], [5.24, 7.1, 36.82], [7.04, 1.72, 35.95], [5.24, 7.11, 33.94], [7.03, 1.7, 33.07], [5.23, 1.72, 31.73], [7.03, 7.11, 31.7], [5.21, 7.11, 30.35], [7.02, 1.93, 29.57], [1.65, 7.1, 46.77], [3.42, 1.71, 45.95], [1.64, 1.71, 44.6], [3.43, 7.1, 44.6], [1.64, 7.1, 43.26], [3.44, 1.71, 42.38], [1.65, 7.1, 40.38], [3.45, 1.72, 39.52], [1.65, 1.72, 38.17], [3.45, 7.1, 38.17], [1.65, 7.1, 36.82], [3.45, 1.72, 35.95], [1.64, 7.11, 33.94], [3.44, 1.72, 33.08], [1.64, 1.72, 31.73], [3.44, 7.11, 31.71], [1.67, 7.11, 30.34], [3.43, 1.6, 29.57]], "relaxed_positions_A": [[3.58, 7.18, 7.1], [3.59, 3.58, 6.99], [3.59, 3.59, 9.34], [1.93, 5.23, 9.35], [5.25, 1.94, 9.35], [1.93, 1.93, 9.36], [5.25, 5.24, 9.35], [3.59, 3.59, 11.68], [0.0, 3.59, 11.9], [3.59, 7.17, 11.96], [7.18, 7.18, 12.15], [0.0, 0.0, 14.49], [5.53, 1.65, 14.49], [1.65, 5.53, 14.49], [5.53, 5.53, 14.49], [1.65, 1.65, 14.49], [0.0, 0.0, 16.83], [3.59, 0.0, 17.03], [0.0, 3.59, 17.03], [3.59, 3.59, 17.23], [3.59, 3.59, 19.57], [1.94, 5.24, 19.57], [5.24, 1.94, 19.57], [1.94, 1.94, 19.57], [5.24, 5.24, 19.57], [3.59, 3.59, 21.91], [7.18, 3.58, 22.11], [3.59, 7.17, 22.15], [7.18, 7.16, 22.35], [7.18, 7.16, 24.68], [5.51, 1.62, 24.66], [1.67, 5.52, 24.68], [5.51, 5.52, 24.66], [1.67, 1.62, 24.68], [7.16, 7.15, 27.03], [7.15, 3.57, 26.86], [5.23, 3.52, 46.75], [7.0, 5.31, 45.94], [5.22, 5.31, 44.59], [7.01, 3.52, 44.59], [5.22, 3.52, 43.25], [7.02, 5.31, 42.37], [5.23, 3.52, 40.37], [7.03, 5.32, 39.51], [5.23, 5.32, 38.15], [7.03, 3.52, 38.15], [5.23, 3.52, 36.8], [7.03, 5.32, 35.94], [5.22, 3.52, 33.93], [7.02, 5.33, 33.07], [5.23, 5.32, 31.73], [7.02, 3.52, 31.75], [5.24, 3.52, 30.42], [7.02, 5.18, 29.58], [1.64, 3.52, 46.75], [3.42, 5.31, 45.94], [1.63, 5.31, 44.59], [3.42, 3.52, 44.59], [1.63, 3.52, 43.25], [3.43, 5.31, 42.37], [1.64, 3.52, 40.37], [3.44, 5.32, 39.51], [1.64, 5.32, 38.15], [3.44, 3.52, 38.15], [1.64, 3.52, 36.8], [3.44, 5.32, 35.94], [1.65, 3.52, 33.93], [3.44, 5.32, 33.08], [1.64, 5.32, 31.73], [3.44, 3.52, 31.76], [1.64, 3.52, 30.42], [3.42, 5.39, 29.6], [5.23, 7.11, 46.75], [7.0, 1.72, 45.94], [5.22, 1.72, 44.59], [7.01, 7.11, 44.59], [5.22, 7.11, 43.25], [7.02, 1.72, 42.37], [5.23, 7.11, 40.37], [7.03, 1.73, 39.51], [5.23, 1.73, 38.15], [7.03, 7.11, 38.15], [5.23, 7.11, 36.8], [7.03, 1.73, 35.94], [5.23, 7.11, 33.93], [7.02, 1.71, 33.07], [5.23, 1.72, 31.73], [7.02, 7.11, 31.71], [5.21, 7.11, 30.37], [7.02, 1.88, 29.58], [1.64, 7.11, 46.75], [3.42, 1.72, 45.94], [1.63, 1.72, 44.59], [3.42, 7.11, 44.59], [1.63, 7.11, 43.25], [3.43, 1.72, 42.37], [1.64, 7.11, 40.37], [3.44, 1.73, 39.51], [1.64, 1.73, 38.15], [3.44, 7.11, 38.15], [1.64, 7.11, 36.8], [3.44, 1.73, 35.94], [1.64, 7.11, 33.93], [3.44, 1.72, 33.08], [1.64, 1.72, 31.73], [3.44, 7.11, 31.72], [1.66, 7.11, 30.37], [3.42, 1.66, 29.6]], "largest_force_eV_per_A": 0.078}, "notes_on_the_results": {"warnings": ["Cs₂PtCl₆'s bare levels, and so the dipole, are those of its partly filled plane, and may be far from a real surface's. So may the line-up, where the crystals hardly bond.", "In the slab of BiOF, the elements' potentials have shifted from the bulk's by amounts that differ by 0.39 eV, and their mean places its edges.", "The comparison with measurements had no search of the whole zone, and took every spin–orbit shift from r²SCAN, so it doesn't test how the edges of BiOF are found here."]}, "run_times": ["structure search with the learned potential PET-MAD and D3 (108 atoms): 339 s on 16 vCPUs (AMD EPYC).", "r²SCAN+rVV10 potentials and edges of a bulk crystal in our DFT code, 2 runs (6 to 9 atoms): 4 to 8 s each on 16 vCPUs (AMD EPYC).", "HSE06 band edges of a bulk crystal in our DFT code, 2 runs (6 to 9 atoms): 6 to 10 s each on 16 vCPUs (AMD EPYC).", "r²SCAN+rVV10 relaxation of a slab in our DFT code, 3 runs (36 to 108 atoms): 27 to 130 s each on 16 vCPUs (Intel Xeon).", "r²SCAN+rVV10 single point of a slab in our DFT code, 3 runs (36 to 108 atoms): 44 to 163 s each on 16 vCPUs (Intel Xeon).", "HSE06 band edges of Cs₂PtCl₆, at listed points and over the zone, in our DFT code (9 atoms): 18 s on 16 vCPUs (AMD EPYC).", "HSE06 band edges of BiOF, at listed points and over the zone, in our DFT code (6 atoms): 12 s on 16 vCPUs (AMD EPYC).", "HSE06 band edges of BiOF over the zone, without and with spin–orbit coupling, each started from r²SCAN, in our DFT code (6 atoms): 38 s on 16 vCPUs (Intel Xeon)."]}